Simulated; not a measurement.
{"series": "Clusters of 5 atoms on Ag(111)", "what_changes": "the metal", "about": "These values are gathered from the members' own records, and the series may have further members that aren't given here. A pair of members is compared in the methods that have both. The methods disagree on it if two put it in opposite orders, each by more than any stated margin, and it's otherwise too close to tell if one is within that margin. Signs are counted likewise. A percentage is null where the mean size is within the margin. Agreement between methods doesn't show that they're right.", "quantities": [{"quantity": "heaped less flat, for the whole cluster (positive if flat is lower), in eV", "methods_and_checks": ["Slab DFT in our DFT code, on the lowest flat and heaped clusters that a search with learned potentials and DFT found. Each semilocal method relaxed those, and any hybrid's or VASP's values are single points. A positive binding is a gain. One that breaks or much stretches a bond of the slab counts as reacted, and is used only where no other was found, or where most clusters react. A cluster is heaped if an atom sits on top of others, or stands over 1.2 Å above one and clearly further from the slab, so an upright one counts. Any other is called flat, and can be tilted, puckered or even three-dimensional. Either may be a saddle. This method missed our own marks against measurements. In r²SCAN+rVV10, dimers' binding on metals had a median error of 47% (0.09 eV; always guessing the measured median gives 34%), too strong in 6 of 14, with the right sign in 10 of 11 changes over 0.1 eV. Lone atoms' binding, nearly all on metals, had a median error of 26% (0.53 eV; always guessing the measured median gives 15%), too strong in 21 of 26, with the right sign in 48 of 62 changes over 0.1 eV. Whether the flat cluster of six is the lower gave the observed wetting in 50 of 59 pairs, and wrongly said 'wets' in 9 and 'does not wet' in 0, while guessing that metals alone are wetted gets 50. No nitride, silica or passivated face was among these. The search can miss a form's lowest cluster, and the slab, its mesh or a sheet's cell can be too small. A search of twice the effort from another seed, on 25 random pairs whose surface mostly stays intact, ended over 0.1 eV lower for 8 of 129 structures and as much higher for 1 (by at most 1.2 eV, or 11% of that one's binding against free atoms). It found 6 forms that the first hadn't, and missed 3. With a denser mesh (and a metal one layer thicker) or a wider sheet, the binding per atom of 12 clusters of four against free atoms moved by at most 0.09 eV (2%). Heaped less flat moved by at most 0.11 eV (10% of its mean size), but for one case whose new search missed the lowest heap, by 2.0 eV."], "members": [{"member": "Ag", "r²SCAN+rVV10": 0.38, "RPBE": 0.11, "PBEsol": 0.35}, {"member": "Al", "r²SCAN+rVV10": 0.63, "RPBE": 0.45, "PBEsol": 0.6}, {"member": "Au", "note": "Its own record lists doubts.", "r²SCAN+rVV10": 0.42, "RPBE": 0.16, "PBEsol": 0.36}, {"member": "Bi", "r²SCAN+rVV10": 0.94, "RPBE": 0.6, "PBEsol": 0.86}, {"member": "Co", "r²SCAN+rVV10": -0.04, "RPBE": -0.39}, {"member": "Cu", "r²SCAN+rVV10": 0.3, "RPBE": 0.08, "PBEsol": 0.28}, {"member": "Fe", "r²SCAN+rVV10": -0.48, "RPBE": -0.63}, {"member": "In", "note": "Its own record lists doubts.", "r²SCAN+rVV10": 0.61, "RPBE": 0.32, "PBEsol": 0.56}, {"member": "Ir", "note": "A reacted structure lies 1.0 eV lower in r²SCAN+rVV10. Its own record lists doubts.", "r²SCAN+rVV10": 0.52, "RPBE": 0.28, "PBEsol": 0.31}, {"member": "Mg", "r²SCAN+rVV10": 0.44, "RPBE": 0.23, "PBEsol": 0.44}, {"member": "Mn", "r²SCAN+rVV10": 0.51, "RPBE": 0.07, "PBEsol": 0.15}, {"member": "Mo", "note": "A reacted structure lies 1.3 eV lower in r²SCAN+rVV10. Its own record lists doubts.", "r²SCAN+rVV10": -0.53, "RPBE": -0.95, "PBEsol": -0.56}, {"member": "Nb", "note": "Its own record lists doubts.", "r²SCAN+rVV10": -0.07, "RPBE": -0.36, "PBEsol": 0.02}, {"member": "Ni", "r²SCAN+rVV10": -0.29, "RPBE": -0.24}, {"member": "Pd", "note": "A reacted structure lies 0.5 eV lower in r²SCAN+rVV10. Its own record lists doubts.", "r²SCAN+rVV10": 0.86, "RPBE": 0.6, "PBEsol": 0.77}, {"member": "Pt", "note": "A reacted structure lies 0.6 eV lower in r²SCAN+rVV10. Its own record lists doubts.", "r²SCAN+rVV10": 0.98, "RPBE": 0.78, "PBEsol": 0.85}, {"member": "Re", "note": "Its flat form's atoms differ in height by 1.0 Å, so that form isn't a level layer. A reacted structure lies 0.6 eV lower in r²SCAN+rVV10. Its own record lists doubts.", "r²SCAN+rVV10": -1.21, "RPBE": -1.03, "PBEsol": -1.09}, {"member": "Rh", "r²SCAN+rVV10": 0.24, "RPBE": 0.1, "PBEsol": 0.28}, {"member": "Ru", "note": "Its own record lists doubts.", "r²SCAN+rVV10": -0.13, "RPBE": -0.45, "PBEsol": -0.43}, {"member": "Sb", "r²SCAN+rVV10": 0.92, "RPBE": 0.67, "PBEsol": 0.98}, {"member": "Sn", "note": "Its own record lists doubts.", "r²SCAN+rVV10": 0.72, "RPBE": 0.51, "PBEsol": 0.78}, {"member": "Ti", "r²SCAN+rVV10": -0.32, "RPBE": -0.51, "PBEsol": -0.2}, {"member": "W", "note": "A reacted structure lies 2.3 eV lower in r²SCAN+rVV10. Its own record lists doubts.", "r²SCAN+rVV10": -1.58, "RPBE": -1.72, "PBEsol": -1.41}, {"member": "Zn", "r²SCAN+rVV10": 0.17, "RPBE": 0.06, "PBEsol": 0.16}], "agreement": {"margin": 0.05, "RPBE against r²SCAN+rVV10": {"on_each_member's_sign": {"agree": 23, "disagree": 0, "too_close_to_tell": 1}, "on_each_pair's_order": {"agree": 249, "disagree": 5, "too_close_to_tell": 22}, "mean_difference": -0.219, "mean_absolute_difference_as_percent_of_the_mean_size": 43.0, "mean_absolute_difference_in_changes_between_members_as_percent_of_their_mean_size": 19.6}, "PBEsol against r²SCAN+rVV10": {"on_each_member's_sign": {"agree": 20, "disagree": 0, "too_close_to_tell": 1}, "on_each_pair's_order": {"agree": 189, "disagree": 8, "too_close_to_tell": 13}, "mean_difference": -0.0352, "mean_absolute_difference_as_percent_of_the_mean_size": 16.5, "mean_absolute_difference_in_changes_between_members_as_percent_of_their_mean_size": 20.2}}}, {"quantity": "binding per atom, against lone adatoms, in eV", "methods_and_checks": ["Slab DFT in our DFT code, on the lowest flat and heaped clusters that a search with learned potentials and DFT found. Each semilocal method relaxed those, and any hybrid's or VASP's values are single points. A positive binding is a gain. One that breaks or much stretches a bond of the slab counts as reacted, and is used only where no other was found, or where most clusters react. A cluster is heaped if an atom sits on top of others, or stands over 1.2 Å above one and clearly further from the slab, so an upright one counts. Any other is called flat, and can be tilted, puckered or even three-dimensional. Either may be a saddle. This method missed our own marks against measurements. In r²SCAN+rVV10, dimers' binding on metals had a median error of 47% (0.09 eV; always guessing the measured median gives 34%), too strong in 6 of 14, with the right sign in 10 of 11 changes over 0.1 eV. Lone atoms' binding, nearly all on metals, had a median error of 26% (0.53 eV; always guessing the measured median gives 15%), too strong in 21 of 26, with the right sign in 48 of 62 changes over 0.1 eV. Whether the flat cluster of six is the lower gave the observed wetting in 50 of 59 pairs, and wrongly said 'wets' in 9 and 'does not wet' in 0, while guessing that metals alone are wetted gets 50. No nitride, silica or passivated face was among these. The search can miss a form's lowest cluster, and the slab, its mesh or a sheet's cell can be too small. A search of twice the effort from another seed, on 25 random pairs whose surface mostly stays intact, ended over 0.1 eV lower for 8 of 129 structures and as much higher for 1 (by at most 1.2 eV, or 11% of that one's binding against free atoms). It found 6 forms that the first hadn't, and missed 3. With a denser mesh (and a metal one layer thicker) or a wider sheet, the binding per atom of 12 clusters of four against free atoms moved by at most 0.09 eV (2%). Heaped less flat moved by at most 0.11 eV (10% of its mean size), but for one case whose new search missed the lowest heap, by 2.0 eV."], "members": [{"member": "Ag", "r²SCAN+rVV10": 0.29, "RPBE": 0.16, "PBEsol": 0.28}, {"member": "Al", "r²SCAN+rVV10": 0.73, "RPBE": 0.69, "PBEsol": 0.6}, {"member": "Au", "note": "Its own record lists doubts.", "r²SCAN+rVV10": 0.27, "RPBE": 0.09, "PBEsol": 0.29}, {"member": "Bi", "r²SCAN+rVV10": 0.45, "RPBE": 0.41, "PBEsol": 0.44}, {"member": "Co", "r²SCAN+rVV10": 0.69, "RPBE": 0.97}, {"member": "Cu", "r²SCAN+rVV10": 0.47, "RPBE": 0.36, "PBEsol": 0.45}, {"member": "Fe", "r²SCAN+rVV10": 0.91, "RPBE": 1.08}, {"member": "In", "note": "Its own record lists doubts.", "r²SCAN+rVV10": 0.33, "RPBE": 0.22, "PBEsol": 0.28}, {"member": "Ir", "note": "A reacted structure lies 1.0 eV lower in r²SCAN+rVV10. Its own record lists doubts.", "r²SCAN+rVV10": 1.98, "RPBE": 1.88, "PBEsol": 2.1}, {"member": "Mg", "r²SCAN+rVV10": 0.19, "RPBE": 0.22, "PBEsol": 0.08}, {"member": "Mn", "r²SCAN+rVV10": 0.48, "RPBE": 0.55, "PBEsol": 0.56}, {"member": "Mo", "note": "A reacted structure lies 1.3 eV lower in r²SCAN+rVV10. Its own record lists doubts.", "r²SCAN+rVV10": 1.59, "RPBE": 2.01, "PBEsol": 2.46}, {"member": "Nb", "note": "Its own record lists doubts.", "r²SCAN+rVV10": 2.2, "RPBE": 2.39, "PBEsol": 2.63}, {"member": "Ni", "r²SCAN+rVV10": 0.83, "RPBE": 0.84}, {"member": "Pd", "note": "A reacted structure lies 0.5 eV lower in r²SCAN+rVV10. Its own record lists doubts.", "r²SCAN+rVV10": 0.55, "RPBE": 0.4, "PBEsol": 0.59}, {"member": "Pt", "note": "A reacted structure lies 0.6 eV lower in r²SCAN+rVV10. Its own record lists doubts.", "r²SCAN+rVV10": 0.84, "RPBE": 0.66, "PBEsol": 0.87}, {"member": "Re", "note": "Its flat form's atoms differ in height by 1.0 Å, so that form isn't a level layer. A reacted structure lies 0.6 eV lower in r²SCAN+rVV10. Its own record lists doubts.", "r²SCAN+rVV10": 2.73, "RPBE": 2.87, "PBEsol": 3.33}, {"member": "Rh", "r²SCAN+rVV10": 1.28, "RPBE": 1.2, "PBEsol": 1.41}, {"member": "Ru", "note": "Its own record lists doubts.", "r²SCAN+rVV10": 1.61, "RPBE": 1.88, "PBEsol": 2.26}, {"member": "Sb", "r²SCAN+rVV10": 0.44, "RPBE": 0.41, "PBEsol": 0.44}, {"member": "Sn", "note": "Its own record lists doubts.", "r²SCAN+rVV10": 0.65, "RPBE": 0.61, "PBEsol": 0.61}, {"member": "Ti", "r²SCAN+rVV10": 0.91, "RPBE": 1.24, "PBEsol": 1.27}, {"member": "W", "note": "A reacted structure lies 2.3 eV lower in r²SCAN+rVV10. Its own record lists doubts.", "r²SCAN+rVV10": 2.92, "RPBE": 3.05, "PBEsol": 3.45}, {"member": "Zn", "r²SCAN+rVV10": 0.27, "RPBE": 0.17, "PBEsol": 0.19}], "agreement": {"margin": 0.04, "RPBE against r²SCAN+rVV10": {"on_each_member's_sign": {"agree": 24, "disagree": 0}, "on_each_pair's_order": {"agree": 247, "disagree": 7, "too_close_to_tell": 22}, "mean_difference": 0.0312, "mean_absolute_difference_as_percent_of_the_mean_size": 14.1, "mean_absolute_difference_in_changes_between_members_as_percent_of_their_mean_size": 23.2}, "PBEsol against r²SCAN+rVV10": {"on_each_member's_sign": {"agree": 21, "disagree": 0}, "on_each_pair's_order": {"agree": 191, "disagree": 2, "too_close_to_tell": 17}, "mean_difference": 0.162, "mean_absolute_difference_as_percent_of_the_mean_size": 20.3, "mean_absolute_difference_in_changes_between_members_as_percent_of_their_mean_size": 33.6}}}, {"quantity": "energy per atom over the bulk metal, in eV", "methods_and_checks": ["Slab DFT in our DFT code, on the lowest flat and heaped clusters that a search with learned potentials and DFT found. Each semilocal method relaxed those, and any hybrid's or VASP's values are single points. A positive binding is a gain. One that breaks or much stretches a bond of the slab counts as reacted, and is used only where no other was found, or where most clusters react. A cluster is heaped if an atom sits on top of others, or stands over 1.2 Å above one and clearly further from the slab, so an upright one counts. Any other is called flat, and can be tilted, puckered or even three-dimensional. Either may be a saddle. This method missed our own marks against measurements. In r²SCAN+rVV10, dimers' binding on metals had a median error of 47% (0.09 eV; always guessing the measured median gives 34%), too strong in 6 of 14, with the right sign in 10 of 11 changes over 0.1 eV. Lone atoms' binding, nearly all on metals, had a median error of 26% (0.53 eV; always guessing the measured median gives 15%), too strong in 21 of 26, with the right sign in 48 of 62 changes over 0.1 eV. Whether the flat cluster of six is the lower gave the observed wetting in 50 of 59 pairs, and wrongly said 'wets' in 9 and 'does not wet' in 0, while guessing that metals alone are wetted gets 50. No nitride, silica or passivated face was among these. The search can miss a form's lowest cluster, and the slab, its mesh or a sheet's cell can be too small. A search of twice the effort from another seed, on 25 random pairs whose surface mostly stays intact, ended over 0.1 eV lower for 8 of 129 structures and as much higher for 1 (by at most 1.2 eV, or 11% of that one's binding against free atoms). It found 6 forms that the first hadn't, and missed 3. With a denser mesh (and a metal one layer thicker) or a wider sheet, the binding per atom of 12 clusters of four against free atoms moved by at most 0.09 eV (2%). Heaped less flat moved by at most 0.11 eV (10% of its mean size), but for one case whose new search missed the lowest heap, by 2.0 eV."], "members": [{"member": "Ag", "r²SCAN+rVV10": 0.48, "RPBE": 0.32, "PBEsol": 0.47}, {"member": "Al", "r²SCAN+rVV10": 0.37, "RPBE": 0.44, "PBEsol": 0.31}, {"member": "Au", "note": "Its own record lists doubts.", "r²SCAN+rVV10": 0.45, "RPBE": 0.24, "PBEsol": 0.46}, {"member": "Co", "r²SCAN+rVV10": 1.6, "RPBE": 1.51}, {"member": "Cu", "r²SCAN+rVV10": 0.92, "RPBE": 0.73, "PBEsol": 0.87}, {"member": "Fe", "r²SCAN+rVV10": 1.55, "RPBE": 1.39}, {"member": "Ir", "note": "A reacted structure lies 1.0 eV lower in r²SCAN+rVV10. Its own record lists doubts.", "r²SCAN+rVV10": 2.31, "RPBE": 2.05, "PBEsol": 2.41}, {"member": "Mg", "r²SCAN+rVV10": 0.1, "RPBE": 0.22, "PBEsol": 0.02}, {"member": "Mo", "note": "A reacted structure lies 1.3 eV lower in r²SCAN+rVV10. Its own record lists doubts.", "r²SCAN+rVV10": 2.46, "RPBE": 2.21, "PBEsol": 2.42}, {"member": "Nb", "note": "Its own record lists doubts.", "r²SCAN+rVV10": 2.0, "RPBE": 1.85, "PBEsol": 1.98}, {"member": "Ni", "r²SCAN+rVV10": 1.41, "RPBE": 1.24}, {"member": "Pd", "note": "A reacted structure lies 0.5 eV lower in r²SCAN+rVV10. Its own record lists doubts.", "r²SCAN+rVV10": 0.83, "RPBE": 0.62, "PBEsol": 0.88}, {"member": "Pt", "note": "A reacted structure lies 0.6 eV lower in r²SCAN+rVV10. Its own record lists doubts.", "r²SCAN+rVV10": 1.22, "RPBE": 0.98, "PBEsol": 1.29}, {"member": "Re", "note": "Its flat form's atoms differ in height by 1.0 Å, so that form isn't a level layer. A reacted structure lies 0.6 eV lower in r²SCAN+rVV10. Its own record lists doubts.", "r²SCAN+rVV10": 3.02, "RPBE": 2.73, "PBEsol": 2.98}, {"member": "Rh", "r²SCAN+rVV10": 1.73, "RPBE": 1.53, "PBEsol": 1.86}, {"member": "Ru", "note": "Its own record lists doubts.", "r²SCAN+rVV10": 2.38, "RPBE": 2.14, "PBEsol": 2.47}, {"member": "Ti", "r²SCAN+rVV10": 1.42, "RPBE": 1.43, "PBEsol": 1.46}, {"member": "W", "note": "A reacted structure lies 2.3 eV lower in r²SCAN+rVV10. Its own record lists doubts.", "r²SCAN+rVV10": 3.08, "RPBE": 2.75, "PBEsol": 2.94}, {"member": "Zn", "r²SCAN+rVV10": 0.34, "RPBE": 0.22, "PBEsol": 0.28}], "agreement": {"margin": 0.04, "RPBE against r²SCAN+rVV10": {"on_each_member's_sign": {"agree": 19, "disagree": 0}, "on_each_pair's_order": {"agree": 160, "disagree": 2, "too_close_to_tell": 9}, "mean_difference": -0.162, "mean_absolute_difference_as_percent_of_the_mean_size": 12.5, "mean_absolute_difference_in_changes_between_members_as_percent_of_their_mean_size": 12.0}, "PBEsol against r²SCAN+rVV10": {"on_each_member's_sign": {"agree": 15, "disagree": 0, "too_close_to_tell": 1}, "on_each_pair's_order": {"agree": 114, "disagree": 1, "too_close_to_tell": 5}, "mean_difference": -0.000625, "mean_absolute_difference_as_percent_of_the_mean_size": 4.3, "mean_absolute_difference_in_changes_between_members_as_percent_of_their_mean_size": 7.4}}}]}